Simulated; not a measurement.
{"material": "F-43m GaP(110) on Ia-3 Dy₂O₃(110)", "family": "junctions of semiconductors and insulators", "design": {"substrate": "Dy2O3", "film": "GaP", "fit": 1}, "method": "One abrupt interface between two stoichiometric slabs in vacuum, at 0 K, with the film strained to the substrate. Indices are on the axes of each space group's standard setting. Each crystal was relaxed beforehand in r²SCAN+rVV10 in VASP. The learned potential PET-MAD ranked its faces and endings, and with D3 chose the arrangement, and but for magnetic metals and some other magnets set the film's thinning and inner displacements and each slab's far face, which DFT holds as they are. r²SCAN+rVV10 in our DFT code (PAW, 480 eV, dipole correction) relaxed up to 6 Å on each side of the interface, and the same atoms of each slab alone, for up to three pairs of endings. The values are those of the pair with the highest work of separation less the cost of its two cuts, which is the potential's less what the bare slabs gain in DFT. Band edges are those of the unstrained bulk crystals in HSE06, plus any spin–orbit shift from r²SCAN in VASP, lined up by the atoms' potentials in each slab's middle, and followed to the interface along any field there.", "check_against_measurements": {"summary": "The valence offsets were compared with published measurements on 103 pairs, whatever face was measured, and the conduction offsets on 40, many of them derived from measured gaps. They were 0.91 and 0.93 eV off (root mean square). Half of the valence offsets were within 0.38 eV, but 19 missed by over 1 eV, and the worst by 3.9 eV. Sorted afterwards, those with a face that is said to be made neutral by a partly filled plane, or with a warning of a field, did no better than predicting no change, and those with a gap of over 6 eV were about 1.2 eV off. The work and the dipole are unchecked. About a fifth of the library was added after this comparison: most of its magnets, ordered alloys and semimetals, every crystal of over 24 atoms, and those with Pr, Nd or a noble gas.", "properties": {"valence offset": {"bar": "missed, with a mean error in a change of 0.92 eV, against a bar of 0.35 and 1.76 for predicting no change", "least_change_taken_as_resolved": "0.95 eV"}, "conduction offset": {"bar": "missed, with a mean error in a change of 0.70 eV, against a bar of 0.35 and 1.42 for predicting no change", "least_change_taken_as_resolved": "0.95 eV"}}}, "known_limit": "Where our DFT code holds a lanthanide's 4f shell in the core, it uses pslibrary's PAW files with an added f projector. That projector was set by agreement with VASP, so a repeat in VASP isn't wholly independent. Our DFT code often warns that a k-mesh, which is shifted off Γ, lacks the crystal's symmetry. For 107 bulk crystals with that warning, the HSE06 gaps were within 0.1 eV of VASP's. Its effect on the slabs is untested.", "warnings": ["The 4f electrons of Dy are held in the core, as for a trivalent atom, by pslibrary's PAW files with an added f projector that was set by agreement with VASP.", "Only those faces of Dy₂O₃ that have small cells were tried, so it may have one of lower energy.", "Nothing tests how far the two crystals would react in time, or whether this interface could be grown. Other faces, endings or oxygen contents can give very different values."], "substrate": {"formula": "Dy2O3", "space_group": "Ia-3", "lattice_lengths_A": [10.57, 10.57, 10.57], "face": "(110)", "cells_in_the_ending": 1, "outer_planes_before_relaxing": "Dy₃O₃, DyO₃ at 0.4 Å, DyO₃ at 1.9 Å, Dy₃O₂ at 2.2 Å", "on_the_relaxed_bare_face": "each element's outermost atom lies at a depth of 0.0 Å for O and 0.0 Å for Dy", "hse06_gap_eV": 5.49, "r2scan_rvv10_gap_without_spin_orbit_coupling_eV": 4.43, "spin_orbit_coupling_included": true, "bare_ionisation_energy_eV": 5.86, "bare_electron_affinity_eV": 0.37}, "film": {"formula": "GaP", "space_group": "F-43m", "lattice_lengths_A": [5.434, 5.434, 5.434], "face": "(110)", "cells_in_the_ending": 1, "outer_planes_before_relaxing": "GaP, GaP at 1.9 Å", "on_the_relaxed_bare_face": "each element's outermost atom lies at a depth of 0.0 Å for P and 0.6 Å for Ga", "note": "The lattice lengths are the unstrained crystal's, and the bare levels the strained film's.", "hse06_gap_eV": 2.21, "r2scan_rvv10_gap_without_spin_orbit_coupling_eV": 1.79, "spin_orbit_coupling_included": true, "bare_ionisation_energy_eV": 5.66, "bare_electron_affinity_eV": 3.44}, "fit": "4 cells of GaP(110) on 1 of Dy₂O₃(110), with [1-11] along [1-1-1], in 79.0 Å² and 180 atoms; the film is strained by −2.8% and −2.8% in the plane and +1.8% along its normal", "values": {"valence_offset_eV": 2.93, "conduction_offset_eV": -0.35, "work_of_separation_J_per_m2": 1.57, "shortest_distance_across_A": 1.92, "interface_dipole_eV": 2.73, "alignment": "straddling (type I), with the lower conduction edge in GaP and the higher valence edge in GaP"}, "standard_errors": {}, "definitions": {"valence_offset_eV": "The film's valence edge less the substrate's.", "conduction_offset_eV": "The film's conduction edge less the substrate's.", "work_of_separation_J_per_m2": "The energy to part the interface into two relaxed slabs, with the film still strained.", "shortest_distance_across_A": "The shortest distance between an atom of the substrate and one of the film.", "interface_dipole_eV": "How far joining raises the film's levels against the substrate's, from where a common vacuum level puts them."}, "search": ["the learned potential PET-MAD, with D3's dispersion, relaxed 32 placings of 2 pairs of endings, and has a work of separation of 1.58 J/m² for this one", "Dy₂O₃ ends, before relaxing and in one cell of its face, in Dy₃O₃, DyO₃ at 0.4 Å, DyO₃ at 1.9 Å, Dy₃O₂ at 2.2 Å", "GaP ends, before relaxing and in one cell of its face, in GaP, GaP at 1.9 Å", "the potential has no spin, and was given Y in place of Dy"], "other_endings": ["in the same DFT with Dy₂O₃ ending in DyO₃, Dy₃O₂ at 0.4 Å, O at 0.6 Å, Dy₃O₃ at 2.1 Å, which ranks 0.08 J/m² behind: valence offset +2.56 eV, conduction offset −0.72 eV, dipole +2.15 eV and work of separation 1.48 J/m², with a bare ionisation energy of 6.06 eV for Dy₂O₃ and Ga–O nearest across (its joined cell's furthest atom, of Ga, moved 0.57 Å)"], "bonding": "shortest distance across 1.92 Å (Ga–O, the film's atom first); contacts within 1.17 times their covalent radii and 0.7 Å of both atoms' shortest: Ga–O 5.1 per nm² at 1.92–2.03 Å, P–Dy 5.1 per nm² at 2.72–2.87 Å", "structure": {"cell_A": [[9.154, 0.0, 0.0], [-3.051, 8.63, 0.0], [0.0, 0.0, 50.4]], "symbols": "O Dy O O Dy Dy O O Dy O Dy O O O Dy Dy O O O Dy O Dy O O Dy Dy O O Dy O Dy O O O Dy Dy O O O Dy O Dy O O Dy Dy O O Dy O Dy O O O Dy Dy O O O Dy O Dy O O Dy Dy O O Dy O Dy O O O Dy Dy O O O Dy O Dy O O Dy Dy O O Dy O Dy O O O Dy Dy O O O Dy Ga P Ga P Ga P Ga P Ga P Ga P Ga P Ga P Ga P Ga P Ga P Ga P Ga P Ga P Ga P Ga P Ga P Ga P Ga P Ga P Ga P Ga P Ga P Ga P Ga P Ga P Ga P Ga P Ga P Ga P Ga P Ga P Ga P Ga P Ga P Ga P Ga P Ga P Ga P Ga P", "substrate_atoms": 100, "positions_from_the_learned_potential_A": [[0.85, 4.25, 6.75], [4.31, 0.21, 6.94], [3.82, 2.33, 6.82], [6.64, 5.92, 6.97], [1.54, 2.22, 7.12], [4.6, 6.52, 7.15], [2.44, 6.97, 7.01], [-0.66, 1.95, 7.32], [-1.24, 4.16, 7.3], [2.26, 0.02, 7.36], [1.72, 5.34, 8.47], [5.24, 7.82, 8.7], [5.24, 0.81, 8.76], [4.03, 5.22, 8.74], [4.4, 2.99, 8.86], [-1.71, 7.25, 8.78], [6.59, 3.38, 9.0], [2.08, 3.1, 9.04], [-0.47, 5.39, 9.0], [7.47, 1.25, 9.11], [-0.73, 8.53, 10.42], [4.37, 6.62, 10.54], [2.05, 6.43, 10.49], [-0.46, 2.31, 10.68], [-1.51, 4.32, 10.76], [1.52, 8.63, 10.77], [6.58, 6.33, 10.82], [4.05, 2.21, 10.98], [1.73, 2.02, 10.98], [6.84, 0.07, 11.08], [-1.33, 7.41, 12.38], [6.58, 3.23, 12.46], [4.05, 5.57, 12.47], [-0.47, 5.25, 12.54], [1.72, 5.67, 12.62], [7.82, 1.36, 12.62], [2.05, 3.46, 12.7], [0.85, 7.83, 12.78], [0.85, 0.8, 12.79], [4.38, 3.38, 12.86], [3.9, 8.62, 14.17], [7.43, 4.45, 14.25], [-2.32, 6.71, 14.26], [3.78, 1.84, 14.4], [4.58, 6.47, 14.49], [1.53, 2.16, 14.49], [-0.73, 2.48, 14.58], [2.32, 6.24, 14.72], [1.72, 8.49, 14.73], [5.25, 4.32, 14.81], [7.82, 0.94, 16.12], [2.2, 3.51, 16.19], [-0.85, 5.11, 16.2], [1.0, 0.86, 16.28], [-1.72, 7.27, 16.36], [4.38, 2.96, 16.36], [0.47, 7.7, 16.43], [5.11, 7.37, 16.51], [5.63, 1.09, 16.52], [1.33, 5.53, 16.6], [5.38, 4.23, 17.91], [1.33, 2.3, 17.99], [8.16, 2.11, 18.0], [2.58, 6.61, 18.14], [4.58, 0.0, 18.23], [-1.53, 4.32, 18.23], [3.53, 2.02, 18.31], [-2.05, 6.52, 18.46], [4.77, 6.33, 18.47], [0.73, 4.4, 18.55], [4.76, 3.1, 19.89], [0.46, 7.56, 19.97], [1.01, 1.26, 19.96], [5.61, 0.93, 20.07], [7.81, 1.33, 20.06], [1.71, 5.67, 20.08], [5.1, 7.77, 20.18], [6.98, 3.51, 20.23], [3.88, 5.13, 20.24], [-1.75, 7.69, 20.31], [0.83, 4.3, 21.71], [4.32, 0.13, 21.76], [3.71, 2.31, 21.74], [6.79, 6.18, 21.93], [1.5, 2.13, 22.01], [4.51, 6.44, 21.97], [2.28, 6.85, 22.06], [8.47, 1.72, 22.18], [-1.39, 4.16, 22.18], [-0.91, 8.58, 22.34], [1.7, 5.25, 23.57], [5.19, 7.66, 24.06], [5.09, 0.76, 24.0], [3.81, 4.95, 23.25], [4.35, 3.01, 23.82], [-1.78, 7.25, 23.79], [6.4, 3.02, 23.26], [2.03, 3.05, 24.12], [-0.62, 5.4, 24.18], [7.29, 1.15, 23.88], [-1.54, 7.64, 43.02], [-0.68, 5.61, 43.65], [-1.31, 4.72, 41.54], [2.48, 0.36, 41.43], [-1.33, 7.94, 39.48], [-0.59, 5.74, 39.52], [-1.32, 4.72, 37.55], [2.48, 0.37, 37.55], [-1.32, 7.95, 35.6], [-0.57, 5.77, 35.6], [-1.32, 4.72, 33.64], [2.48, 0.37, 33.64], [-1.32, 7.95, 31.69], [-0.57, 5.77, 31.69], [-1.31, 4.72, 29.73], [2.48, 0.38, 29.76], [-1.33, 7.95, 27.84], [-0.54, 5.78, 27.8], [-1.28, 4.66, 25.87], [2.36, 0.26, 25.83], [1.51, 5.48, 43.02], [2.37, 3.46, 43.65], [1.74, 2.56, 41.54], [2.48, 6.84, 41.43], [1.73, 5.78, 39.48], [2.46, 3.59, 39.52], [1.74, 2.56, 37.55], [2.48, 6.84, 37.55], [1.74, 5.8, 35.6], [2.48, 3.61, 35.6], [1.74, 2.56, 33.64], [2.48, 6.84, 33.64], [1.74, 5.8, 31.69], [2.48, 3.61, 31.69], [1.75, 2.56, 29.71], [2.49, 6.86, 29.77], [1.76, 5.78, 27.86], [2.51, 3.6, 27.75], [1.63, 2.43, 25.88], [2.42, 6.72, 25.86], [7.62, 1.16, 43.02], [5.42, 7.77, 43.65], [4.79, 6.87, 41.54], [-0.57, 2.52, 41.43], [7.83, 1.46, 39.48], [5.51, 7.9, 39.52], [4.79, 6.87, 37.55], [-0.57, 2.53, 37.55], [7.84, 1.48, 35.6], [5.53, 7.92, 35.6], [4.79, 6.87, 33.64], [-0.57, 2.53, 33.64], [7.84, 1.48, 31.69], [5.53, 7.92, 31.69], [4.8, 6.88, 29.72], [-0.57, 2.53, 29.77], [7.8, 1.47, 27.86], [5.51, 7.92, 27.75], [4.69, 6.8, 25.8], [-0.63, 2.47, 25.92], [4.56, 3.32, 43.02], [5.42, 1.3, 43.65], [4.79, 0.4, 41.54], [5.53, 4.68, 41.43], [4.78, 3.62, 39.48], [5.51, 1.43, 39.52], [4.79, 0.4, 37.55], [5.53, 4.69, 37.55], [4.79, 3.64, 35.6], [5.53, 1.45, 35.6], [4.79, 0.4, 33.64], [5.53, 4.69, 33.64], [4.79, 3.64, 31.69], [5.53, 1.45, 31.69], [4.79, 0.42, 29.7], [5.54, 4.69, 29.76], [4.84, 3.69, 27.79], [5.49, 1.45, 27.69], [4.64, 0.19, 25.8], [5.57, 4.68, 25.83]], "relaxed_positions_A": [[0.85, 4.25, 6.75], [4.31, 0.21, 6.94], [3.82, 2.33, 6.82], [6.64, 5.92, 6.97], [1.54, 2.22, 7.12], [4.6, 6.52, 7.15], [2.44, 6.97, 7.01], [-0.66, 1.95, 7.32], [-1.24, 4.16, 7.3], [2.26, 0.02, 7.36], [1.72, 5.34, 8.47], [5.24, 7.82, 8.7], [5.24, 0.81, 8.76], [4.03, 5.22, 8.74], [4.4, 2.99, 8.86], [-1.71, 7.25, 8.78], [6.59, 3.38, 9.0], [2.08, 3.1, 9.04], [-0.47, 5.39, 9.0], [7.47, 1.25, 9.11], [-0.73, 8.53, 10.42], [4.37, 6.62, 10.54], [2.05, 6.43, 10.49], [-0.46, 2.31, 10.68], [-1.51, 4.32, 10.76], [1.52, 8.63, 10.77], [6.58, 6.33, 10.82], [4.05, 2.21, 10.98], [1.73, 2.02, 10.98], [6.84, 0.07, 11.08], [-1.33, 7.41, 12.38], [6.58, 3.23, 12.46], [4.05, 5.57, 12.47], [-0.47, 5.25, 12.54], [1.72, 5.67, 12.62], [7.82, 1.36, 12.62], [2.05, 3.46, 12.7], [0.85, 7.83, 12.78], [0.85, 0.8, 12.79], [4.38, 3.38, 12.86], [3.9, 8.62, 14.17], [7.43, 4.45, 14.25], [-2.32, 6.71, 14.26], [3.78, 1.84, 14.4], [4.58, 6.47, 14.49], [1.53, 2.16, 14.49], [-0.73, 2.48, 14.58], [2.32, 6.24, 14.72], [1.72, 8.49, 14.73], [5.25, 4.32, 14.81], [7.82, 0.94, 16.12], [2.2, 3.51, 16.19], [-0.85, 5.11, 16.2], [1.0, 0.86, 16.28], [-1.72, 7.27, 16.36], [4.38, 2.96, 16.36], [0.47, 7.7, 16.43], [5.11, 7.37, 16.51], [5.63, 1.09, 16.52], [1.33, 5.53, 16.6], [5.38, 4.23, 17.91], [1.33, 2.3, 17.99], [8.16, 2.11, 18.0], [2.58, 6.61, 18.14], [4.58, 0.0, 18.23], [-1.53, 4.32, 18.23], [3.53, 2.02, 18.31], [-2.05, 6.52, 18.46], [4.77, 6.33, 18.47], [0.73, 4.4, 18.55], [4.76, 3.09, 19.9], [0.46, 7.56, 19.95], [1.01, 1.26, 19.94], [5.61, 0.92, 20.06], [7.81, 1.34, 20.06], [1.71, 5.67, 20.09], [5.1, 7.77, 20.14], [6.98, 3.51, 20.21], [3.89, 5.14, 20.22], [-1.75, 7.7, 20.32], [0.83, 4.29, 21.67], [4.31, 0.13, 21.76], [3.7, 2.31, 21.71], [6.79, 6.18, 21.9], [1.5, 2.13, 22.0], [4.5, 6.45, 21.97], [2.28, 6.84, 22.04], [8.47, 1.73, 22.17], [-1.39, 4.17, 22.17], [-0.92, 8.57, 22.32], [1.7, 5.24, 23.54], [5.19, 7.65, 24.0], [5.08, 0.75, 23.95], [3.8, 4.92, 23.19], [4.33, 2.99, 23.82], [-1.79, 7.24, 23.79], [6.37, 3.0, 23.2], [2.01, 3.06, 24.08], [-0.62, 5.39, 24.13], [7.27, 1.14, 23.85], [-1.55, 7.63, 43.01], [-0.69, 5.61, 43.63], [-1.32, 4.71, 41.53], [2.47, 0.36, 41.41], [-1.33, 7.93, 39.46], [-0.6, 5.74, 39.51], [-1.32, 4.71, 37.54], [2.47, 0.36, 37.54], [-1.32, 7.95, 35.58], [-0.58, 5.76, 35.58], [-1.32, 4.71, 33.63], [2.47, 0.36, 33.63], [-1.32, 7.95, 31.67], [-0.58, 5.76, 31.67], [-1.32, 4.71, 29.72], [2.47, 0.37, 29.74], [-1.33, 7.95, 27.81], [-0.55, 5.77, 27.77], [-1.28, 4.67, 25.84], [2.35, 0.26, 25.79], [1.51, 5.47, 43.01], [2.36, 3.45, 43.63], [1.73, 2.55, 41.53], [2.47, 6.83, 41.41], [1.72, 5.77, 39.46], [2.46, 3.58, 39.51], [1.73, 2.55, 37.54], [2.47, 6.84, 37.54], [1.73, 5.79, 35.58], [2.47, 3.6, 35.58], [1.73, 2.55, 33.63], [2.47, 6.84, 33.63], [1.73, 5.79, 31.67], [2.47, 3.6, 31.67], [1.74, 2.56, 29.7], [2.48, 6.85, 29.75], [1.76, 5.78, 27.83], [2.5, 3.59, 27.72], [1.62, 2.43, 25.85], [2.41, 6.71, 25.81], [7.61, 1.16, 43.01], [5.42, 7.77, 43.63], [4.78, 6.87, 41.53], [-0.58, 2.52, 41.41], [7.82, 1.46, 39.46], [5.51, 7.89, 39.51], [4.78, 6.87, 37.54], [-0.58, 2.52, 37.54], [7.83, 1.47, 35.58], [5.52, 7.92, 35.58], [4.78, 6.87, 33.63], [-0.58, 2.52, 33.63], [7.83, 1.47, 31.67], [5.52, 7.92, 31.67], [4.79, 6.87, 29.7], [-0.58, 2.53, 29.74], [7.79, 1.46, 27.83], [5.5, 7.92, 27.72], [4.69, 6.82, 25.78], [-0.65, 2.47, 25.87], [4.56, 3.31, 43.01], [5.42, 1.29, 43.63], [4.78, 0.39, 41.53], [5.52, 4.67, 41.41], [4.77, 3.61, 39.46], [5.51, 1.42, 39.51], [4.78, 0.39, 37.54], [5.52, 4.68, 37.54], [4.78, 3.63, 35.58], [5.52, 1.44, 35.58], [4.78, 0.39, 33.63], [5.52, 4.68, 33.63], [4.78, 3.63, 31.67], [5.52, 1.44, 31.67], [4.78, 0.42, 29.68], [5.53, 4.68, 29.74], [4.83, 3.69, 27.75], [5.48, 1.44, 27.66], [4.64, 0.19, 25.77], [5.56, 4.69, 25.78]], "largest_force_eV_per_A": 0.078}, "run_times": ["structure search with the learned potential PET-MAD and D3 (180 atoms): 404 s on 16 vCPUs (AMD EPYC).", "r²SCAN+rVV10 potentials and edges of a bulk crystal in our DFT code, 2 runs (2 to 40 atoms): 3 to 9 s each on 16 vCPUs (AMD EPYC).", "HSE06 band edges of a bulk crystal in our DFT code (40 atoms): 116 s on 60 vCPUs (AMD EPYC).", "HSE06 band edges of a bulk crystal in our DFT code (2 atoms): 8 s on 16 vCPUs (Intel Xeon).", "r²SCAN+rVV10 relaxation of a slab in our DFT code, 5 runs (80 to 180 atoms): 59 to 1,011 s each on 16 vCPUs (AMD EPYC, Intel Xeon).", "r²SCAN+rVV10 single point of a slab in our DFT code, 2 runs (180 atoms): 524 to 833 s each on 60 vCPUs (Intel Xeon).", "r²SCAN+rVV10 single point of a slab in our DFT code, 3 runs (80 to 100 atoms): 53 to 115 s each on 16 vCPUs (AMD EPYC, Intel Xeon)."]}